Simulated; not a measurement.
{"formula": "La3Pd2Ga3", "space_group": "P-62m", "property": "Bader charges", "method": {"name": "r²SCAN, with Bader's analysis of the density", "program": "our DFT code", "known_error": "In our tests on over 100 crystals, our DFT code's and VASP's mean charges of an element differed by 0.01 e in the median, and by about 0.3 e at most, in perchlorates, where our DFT code's match a calculation with all the electrons."}, "notes": ["A Bader charge is not an oxidation state: in a salt it's usually smaller, and in an alloy it also counts how the atoms share the space.", "Our own script averages the atoms' charges, and gives any maximum of the density on a bond between two like atoms of a non-metal or metalloid to those atoms.", "Electrons between the atoms, as in an electride, count as an atom's unless the density has a maximum there."], "values": {"mean_charges_e": {"La": 1.38, "Pd": -1.15, "Ga": -0.62}, "mean_basin_volumes_Å3": {"La": 22.6, "Pd": 24.0, "Ga": 25.1}}, "structure": {"cell": {"a": 7.368, "c": 4.068}, "sites": [["La", "3f", 0.397, 0, 0], ["Pd", "2d", "1/3", "2/3", 0.5], ["Ga", "3g", 0.7736, 0, 0.5]], "relaxed_in": "r²SCAN", "starting_structure": "a guess, made by putting other elements into a known structure and scaling its cell"}, "ground_state": {"method": "r²SCAN", "program": "our DFT code", "energy_above_hull_meV_per_atom": 130, "magnetic_order": "none"}, "run_times": {"this_property": ["Our DFT code, r²SCAN single point with Bader charges (8 atoms, 588 k-points): 45 s on 4 vCPUs (Intel Xeon)."]}}